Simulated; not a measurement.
{"property": "segregation of a dopant, solute or vacancy to a planar fault", "host": "Nb", "host_structure": "bcc", "fault": "coherent twin boundary on (1 1 2)", "guest": "Al on a site of Nb", "series": ["Guests on sites of Nb at the coherent twin boundary on (1 1 2) in bcc Nb"], "definition": "A segregation energy is that of the cell with the guest at a site, less that with it at the reference, 8.8 Å from the fault's middle. A negative one means that the fault binds the guest. The crystal is mirrored across the boundary. As the clean fault relaxed, its two sides moved 0.5 Å sideways from the ideal structure's.", "method": "r²SCAN, with plane waves and PAW, in a fixed periodic cell of 156 sites, in which the faults lie 18 Å apart and the guest 9.3 Å from its images. The learned potential PET-MAD, which knows no charge, relaxed 15 starts, with the guest or its neighbours pushed off each site. r²SCAN relaxed every atom, from each ideal site, keeping each start's symmetry, with each grain's centre held sideways. The plane waves faded out smoothly about a cutoff of 330 eV, with Gaussian smearing of 0.2 eV, and energies are taken to zero width. It was relaxed on 4×4×1 k-points, and its energy is on 7×6×2 (generalised). The DFT code's search for lower electronic states ran on each final structure, on the coarser mesh, and included magnetic ones. PBEsol and RPBE repeated the main sites as single points on r²SCAN's structures, at 300 and 300 eV. The structures were scaled by 0.991 for PBEsol and 1.008 for RPBE, which brings the pure host to that functional's own volume. There is no spin–orbit coupling, and no vibration or temperature. Neighbours are listed out to 3.49 Å, or to 1.22 times the nearest one's distance if that is more.", "known_errors": "These segregation energies haven't been checked against measurements. Wider or longer cells, or denser k-meshes, moved the energies of ten substitutional solutes in nonmagnetic elemental metals by 0.005 eV (5%) on average, and at most by 0.02. Larger cells weren't tried in compounds. A search with three times the starts and no symmetry changed one of 13 cases drawn at random, none of them an interstitial, by over 0.01 eV. That was Ni in TiN, by 0.06, which can leave its site in several directions. A metal's expansion is an estimate, corrected by the finer mesh's stress and a guessed stiffness, and can differ by 0.05 Å from its relaxed structure's.", "doubts": ["Some of these results are doubtful; see the notes after them."], "segregation_energy_on_the_site_nearest_the_fault's_middle_eV": {"r2SCAN": -0.099, "PBEsol": -0.093, "RPBE": -0.097}, "agreement": "The methods agree on the sign. They span 0.006, or 6% of their mean size.", "sites": [{"height_ang": -0.68, "segregation_energy_eV": {"r2SCAN": -0.099, "PBEsol": -0.093, "RPBE": -0.097}, "r2SCAN": {"without_the_guest": {"neighbours_ang": "1 Nb at 2.805, 2 Nb at 2.842, 2 Nb at 2.861, 1 Nb at 2.908, 4 Nb at 3.060, 1 Nb at 3.242, 2 Nb at 3.380", "bader_charge_e": 0.01}, "neighbours_ang": "1 Nb at 2.830, 2 Nb at 2.842, 1 Nb at 2.852, 1 Nb at 2.865, 1 Nb at 2.892, 2 Nb at 3.008, 2 Nb at 3.057, 1 Nb at 3.158, 2 Nb at 3.319", "move_off_the_site_ang": 0.07, "bader_charge_e": -0.21, "segregation_on_the_coarser_mesh_eV": -0.076}}, {"height_ang": -2.06, "segregation_energy_eV": {"r2SCAN": 0.051, "PBEsol": 0.067, "RPBE": 0.033}, "r2SCAN": {"without_the_guest": {"neighbours_ang": "1 Nb at 2.805, 1 Nb at 2.829, 4 Nb at 2.844, 2 Nb at 2.861, 1 Nb at 3.287, 2 Nb at 3.299, 2 Nb at 3.380", "bader_charge_e": -0.03}, "neighbours_ang": "1 Nb at 2.814, 2 Nb at 2.831, 1 Nb at 2.849, 2 Nb at 2.865, 2 Nb at 2.897, 1 Nb at 3.102, 2 Nb at 3.229, 2 Nb at 3.360", "move_off_the_site_ang": 0.14, "bader_charge_e": -0.29, "segregation_on_the_coarser_mesh_eV": 0.052}}, {"height_ang": -3.38, "segregation_energy_eV": {"r2SCAN": 0.064}, "r2SCAN": {"without_the_guest": {"neighbours_ang": "2 Nb at 2.846, 1 Nb at 2.851, 2 Nb at 2.861, 2 Nb at 2.866, 1 Nb at 2.908, 1 Nb at 3.242, 2 Nb at 3.289, 2 Nb at 3.299, 1 Nb at 3.320", "bader_charge_e": 0.02}, "neighbours_ang": "3 Nb at 2.860, 3 Nb at 2.886, 1 Nb at 2.890, 1 Nb at 2.909, 1 Nb at 3.182, 2 Nb at 3.211, 2 Nb at 3.270, 1 Nb at 3.288", "move_off_the_site_ang": 0.04, "bader_charge_e": -0.23, "segregation_on_the_coarser_mesh_eV": 0.075}}, {"height_ang": -7.44, "segregation_energy_eV": {"r2SCAN": -0.045}, "r2SCAN": {"without_the_guest": {"neighbours_ang": "5 Nb at 2.859, 3 Nb at 2.866, 1 Nb at 3.295, 4 Nb at 3.304, 1 Nb at 3.319", "bader_charge_e": 0.0}, "neighbours_ang": "2 Nb at 2.873, 5 Nb at 2.880, 1 Nb at 2.884, 3 Nb at 3.249, 2 Nb at 3.264, 1 Nb at 3.274", "move_off_the_site_ang": 0.01, "bader_charge_e": -0.28, "segregation_on_the_coarser_mesh_eV": -0.059}}, {"height_ang": -8.78, "role": "the reference", "stands_at_eV": 0.0, "r2SCAN": {"without_the_guest": {"neighbours_ang": "8 Nb at 2.861, 6 Nb at 3.305", "bader_charge_e": 0.0}, "neighbours_ang": "2 Nb at 2.871, 4 Nb at 2.877, 2 Nb at 2.883, 6 Nb at 3.256", "move_off_the_site_ang": 0.0, "bader_charge_e": -0.27}}], "relaxation_volume_at_the_reference_from_the_cell's_pressure_r2SCAN_ang3": -2.5, "clean_fault_r2SCAN": {"energy_mJ_per_m2": 239, "expansion_along_the_normal_ang": 0.03, "volume_for_each_site_ang3": 18.06}, "perfect_crystal_r2SCAN": {"space_group": "Im-3m (229)", "unstrained_cell_to_which_the_indices_refer": {"a_ang": 3.304, "b_ang": 3.304, "c_ang": 3.304, "alpha": 90.0, "beta": 90.0, "gamma": 90.0}, "bulk_modulus_at_fixed_shape_and_sites_GPa": 174}, "structures_r2SCAN": {"about": "The atoms are those nearest the guest, in Å from it, with z along the fault's normal.", "cell_ang": [[0.0, -9.344, 0.0], [8.583, 4.672, 0.0], [0.0, 0.0, 35.13]], "at_a_height_of_-0.68_ang": ["Al 0.000 0.000 0.000", "Nb -0.527 0.000 2.781", "Nb 0.892 -2.346 -1.333", "Nb 0.892 2.346 -1.333", "Nb -2.851 0.000 0.062", "Nb -1.054 0.000 -2.664", "Nb 2.891 0.000 0.089", "Nb -1.375 2.278 1.403", "Nb -1.375 -2.278 1.403", "Nb 1.486 -2.281 1.392", "Nb 1.486 2.281 1.392", "Nb 1.811 0.000 -2.588", "Nb -1.964 2.331 -1.314", "Nb -1.964 -2.331 -1.314", "Nb 2.374 0.000 2.841", "Nb -3.416 0.000 2.804", "Nb 3.752 -2.338 -1.301", "Nb 3.752 2.338 -1.301", "Nb -0.062 -2.340 -3.990", "Nb -0.062 2.340 -3.990", "Nb 0.055 4.672 0.053", "Nb -3.888 0.000 -2.652", "Nb 0.401 -2.312 4.110", "Nb 0.401 2.312 4.110", "Nb -4.238 2.333 1.423", "Nb -4.238 -2.333 1.423"], "at_the_reference": ["Al 0.000 0.000 0.000", "Nb 0.950 0.000 2.710", "Nb -0.950 0.000 -2.710", "Nb 0.959 -2.350 -1.354", "Nb -0.959 2.350 1.354", "Nb 0.959 2.350 -1.354", "Nb -0.959 -2.350 1.354", "Nb 2.883 0.000 0.000", "Nb -2.883 0.000 0.000", "Nb 1.887 0.000 -2.652", "Nb -1.887 0.000 2.652", "Nb 1.882 -2.305 1.323", "Nb -1.882 2.305 -1.323", "Nb 1.882 2.305 1.323", "Nb -1.882 -2.305 -1.323", "Nb 3.812 0.000 2.695", "Nb -3.812 0.000 -2.695", "Nb 0.000 4.672 0.000", "Nb 0.000 -2.336 4.049", "Nb 0.000 -2.336 -4.049", "Nb 0.000 2.336 4.049", "Nb 0.000 2.336 -4.049", "Nb -3.830 2.344 1.336", "Nb 3.830 -2.344 -1.336", "Nb -3.830 -2.344 1.336", "Nb 3.830 2.344 -1.336"]}, "notes_on_the_results": {"doubts": ["The two farthest sites differ by 0.045 eV, or 45% of the largest energy near the fault, so the reference is that uncertain."]}, "run_times": ["r²SCAN relaxation of the perfect crystal, in the DFT code (1 atoms): 10 s on 8 vCPUs (AMD EPYC).", "a search of a boundary's structures on the learned potential PET-MAD (26 atoms): 52 s on 16 vCPUs (AMD EPYC).", "r²SCAN relaxation of a fault, with single points of it and of the perfect crystal, in the DFT code (26 atoms): 2,596 s on 16 vCPUs (Intel Xeon).", "a search of a guest's sites and forms on the learned potential PET-MAD (156 atoms): 47 s on 16 vCPUs (AMD EPYC).", "r²SCAN runs of the wide cell without a guest, in the DFT code, 2 runs (156 atoms): 422 to 1,792 s each on 16 vCPUs (AMD EPYC 9755, Intel Xeon).", "r²SCAN relaxation and single point of a guest at one site, in the DFT code, 5 runs (156 atoms): 53 to 62 s each on one H100.", "PBEsol search for the perfect crystal's volume, in the DFT code (1 atoms): 4 s on 8 vCPUs (AMD EPYC).", "PBEsol single points on r²SCAN's structures, in the DFT code, 3 runs (156 atoms): 740 to 1,104 s each on 16 vCPUs (AMD EPYC, AMD EPYC 9755, Intel Xeon).", "RPBE search for the perfect crystal's volume, in the DFT code (1 atoms): 4 s on 8 vCPUs (AMD EPYC).", "RPBE single points on r²SCAN's structures, in the DFT code, 3 runs (156 atoms): 637 to 2,253 s each on 16 vCPUs (AMD EPYC, Intel Xeon)."]}